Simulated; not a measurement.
{"series": "Adsorption of butyl compounds, BuX, on hydroxylated anatase TiO₂(001), with 4.7 terminal OH per nm²", "what_changes": "the head group X", "about": "These values are gathered from the members' own records, and the series may have further members that aren't given here. A pair of members is compared in the methods that have both. The methods disagree on it if two put it in opposite orders, each by more than any stated margin, and it's otherwise too close to tell if one is within that margin. Signs are counted likewise. A percentage is null where the mean size is within the margin. Agreement between methods doesn't show that they're right.", "quantities": [{"quantity": "adsorption energy, in eV", "methods_and_checks": ["Plane-wave PAW DFT, with one adsorbate in a periodic slab's cell. A learned potential proposed the poses, r²SCAN+rVV10 relaxed the best, and the other functionals took its lowest structure, which they relaxed again on metals and left as it was elsewhere, so another form may be lower in them. Each value is for the lowest structure found in which the adsorbate stays whole, counted from the clean slab and the free adsorbate, and is negative for binding. A member that reacted in every start, or in effect in its lowest structure, is missing. Reactions weren't searched for and no barrier was calculated, so a member with no remark on a lower product may be only metastable too. Members can also differ in their cell, as each one's coverage shows, and unlike surfaces in their slab's thickness and in how fully they're ended."], "members": [{"member": "BuNH2", "note": "0.8 per nm²; N bonded to the surface's Ti at 2.25 Å; the search also met a lower product of a reaction, at -1.42 eV in r²SCAN+rVV10; its class is unchecked against measurements", "r²SCAN+rVV10": -1.24, "rev-vdW-DF2": -1.07, "RPBE-D3": -1.14, "HSE06-D3": -1.29, "ωB97M-V": -1.26}, {"member": "BuOH", "note": "0.8 per nm²; O bonded to the surface's Ti at 2.16 Å; its class is unchecked against measurements", "r²SCAN+rVV10": -1.02, "rev-vdW-DF2": -0.82, "RPBE-D3": -0.81, "HSE06-D3": -1.04, "ωB97M-V": -1.06}, {"member": "BuSH", "note": "0.8 per nm²; hydrogen-bonded; its class is unchecked against measurements", "r²SCAN+rVV10": -0.79, "rev-vdW-DF2": -0.72, "RPBE-D3": -0.84, "HSE06-D3": -0.9, "ωB97M-V": -0.74}, {"member": "BuPO3H2", "note": "0.8 per nm²; O bonded to the surface's Ti at 1.93 Å, hydrogen-bonded; its class is unchecked against measurements", "r²SCAN+rVV10": -1.78, "rev-vdW-DF2": -1.5, "RPBE-D3": -1.41, "HSE06-D3": -1.81, "ωB97M-V": -1.78}], "agreement": {"margin": 0.05, "all methods": {"on_each_member's_sign": {"agree": 4, "disagree": 0}, "on_each_pair's_order": {"agree": 5, "disagree": 0, "too_close_to_tell": 1}}, "rev-vdW-DF2 against r²SCAN+rVV10": {"on_each_member's_sign": {"agree": 4, "disagree": 0}, "on_each_pair's_order": {"agree": 6, "disagree": 0}, "mean_difference": 0.18, "mean_absolute_difference_as_percent_of_the_mean_size": 14.9, "mean_absolute_difference_in_changes_between_members_as_percent_of_their_mean_size": 20.7}, "RPBE-D3 against r²SCAN+rVV10": {"on_each_member's_sign": {"agree": 4, "disagree": 0}, "on_each_pair's_order": {"agree": 5, "disagree": 0, "too_close_to_tell": 1}, "mean_difference": 0.158, "mean_absolute_difference_as_percent_of_the_mean_size": 15.1, "mean_absolute_difference_in_changes_between_members_as_percent_of_their_mean_size": 42.9}, "HSE06-D3 against r²SCAN+rVV10": {"on_each_member's_sign": {"agree": 4, "disagree": 0}, "on_each_pair's_order": {"agree": 6, "disagree": 0}, "mean_difference": -0.0525, "mean_absolute_difference_as_percent_of_the_mean_size": 4.3, "mean_absolute_difference_in_changes_between_members_as_percent_of_their_mean_size": 9.1}, "ωB97M-V against r²SCAN+rVV10": {"on_each_member's_sign": {"agree": 4, "disagree": 0}, "on_each_pair's_order": {"agree": 6, "disagree": 0}, "mean_difference": -0.0025, "mean_absolute_difference_as_percent_of_the_mean_size": 2.3, "mean_absolute_difference_in_changes_between_members_as_percent_of_their_mean_size": 9.1}}}]}